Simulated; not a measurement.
{"material": "P-62m Pd₂Si(0001) on P6₃/mmc MoSe₂(0001)", "family": "metals on semiconductors and insulators", "design": {"substrate": "MoSe2", "film": "Pd2Si", "fit": 1}, "method": "One abrupt interface between two stoichiometric slabs in vacuum, at 0 K, with the film strained to the substrate. Indices are on the axes of each space group's standard setting. Each crystal was relaxed beforehand in r²SCAN+rVV10 in VASP. The learned potential PET-MAD ranked its faces and endings, and with D3 chose the arrangement, and but for magnetic metals and some other magnets set the film's thinning and inner displacements and each slab's far face, which DFT holds as they are. r²SCAN+rVV10 in our DFT code (PAW, 480 eV, dipole correction) relaxed up to 6 Å on each side of the interface, and the same atoms of each slab alone, for up to three pairs of endings. The values are those of the pair with the highest work of separation less the cost of its two cuts, which is the potential's less what the bare slabs gain in DFT. Band edges are those of the unstrained bulk crystals in HSE06, plus any spin–orbit shift from r²SCAN in VASP, lined up by the atoms' potentials in each slab's middle, and followed to the interface along any field there.", "check_against_measurements": {"summary": "The barriers were compared with published measurements on 249 pairs, whatever face was measured and with a pair's two barriers related by its measured gap, and were 0.45 eV off for electrons and 0.53 for holes (root mean square), with the largest misses on wide gaps. Their differences between two substrates under one metal beat predicting none, though for electrons only narrowly without the gaps of over 5 eV, but those between two metals on one substrate didn't: they were 0.44 eV off against 0.38, though 70% of those measured at 0.2 eV or more had the right sign. The works were compared with those of 62 pairs, mostly from liquid drops on ceramics or glass and then raised by 28% (the median by which the solid metals' calculated surface energies exceed their liquids' measured surface tensions), and were 0.76 J/m² too high on average, most of all on nitrides, SiC and diamond, and their differences were worse than predicting none (1.04 against 0.54 J/m²). The dipole is unchecked. Where two metals' barriers were calculated to differ by 0.65 eV or more, the measured difference was typically a third of that, so a ranking of metals is the calculation's, and may not hold in real contacts. The 25 electron barriers that were calculated at 0.6 eV or less, with 1.5 eV or more for holes, were 0.5 eV too low on average. About a fifth of the library was added after this comparison: most of its magnets, ordered alloys and semimetals, every crystal of over 24 atoms, and those with Pr, Nd or a noble gas. Eleven electron barriers with those metals, seven of them Cr's, were then 0.77 eV off, or 0.43 without Cr on BN, which was 2.2 eV too low. Three more were stopped unfinished.", "properties": {"electron barrier": {"bar": "missed, with an error in a change of substrate of 0.63 eV, against a bar of 0.40 and 1.31 for predicting no change", "least_change_taken_as_resolved": "0.65 eV"}, "hole barrier": {"bar": "missed, with an error in a change of substrate of 0.80 eV, against a bar of 0.40 and 1.71 for predicting no change", "least_change_taken_as_resolved": "0.8 eV"}}, "failed": {"a barrier's change between two metals on one substrate": "an error of 0.44 eV, against a bar of 0.40 and 0.38 for predicting no change", "work of separation": "an error in a change of 1.04 J/m², against a bar of 0.45 and 0.54 for predicting no change"}}, "known_limit": "Against measurements of liquid metals on crystals with a gap, this method's works of separation did worse than predicting no change. They are those of ideal, clean faces, and can be many times the measured ones, above all on diamond, SiC and nitrides.", "warnings": ["Nothing tests how far the two crystals would react in time, or whether this interface could be grown. Other faces, endings or oxygen contents can give very different values."], "substrate": {"formula": "MoSe2", "space_group": "P6_3/mmc", "lattice_lengths_A": [3.31, 3.31, 13.126], "face": "(0001)", "cells_in_the_ending": 1, "outer_planes_before_relaxing": "Se, Mo at 1.7 Å", "on_the_relaxed_bare_face": "each element's outermost atom lies at a depth of 0.0 Å for Se and 1.7 Å for Mo", "hse06_gap_eV": 1.4, "r2scan_rvv10_gap_without_spin_orbit_coupling_eV": 1.0, "spin_orbit_coupling_included": true, "bare_ionisation_energy_eV": 5.4, "bare_electron_affinity_eV": 4.0}, "film": {"formula": "Pd2Si", "space_group": "P-62m", "lattice_lengths_A": [6.466, 6.466, 3.492], "face": "(0001)", "cells_in_the_ending": 1, "outer_planes_before_relaxing": "Pd₃Si, Pd₃Si₂ at 1.7 Å", "on_the_relaxed_bare_face": "each element's outermost atom lies at a depth of 0.0 Å for Si and 0.1 Å for Pd", "note": "The lattice lengths are the unstrained crystal's, and the bare levels the strained film's.", "bare_work_function_eV": 4.68}, "fit": "1 cell of Pd₂Si(0001) on 4 of MoSe₂(0001), with [11-20] along [11-20], in 38.0 Å² and 84 atoms; the film is strained by +2.4% and +2.4% in the plane and −4.4% along its normal", "values": {"electron_barrier_eV": 0.49, "hole_barrier_eV": 0.92, "work_of_separation_J_per_m2": 1.01, "shortest_distance_across_A": 2.54, "interface_dipole_eV": 0.19}, "standard_errors": {}, "definitions": {"electron_barrier_eV": "The substrate's conduction edge less the Fermi level.", "hole_barrier_eV": "The Fermi level less the substrate's valence edge.", "work_of_separation_J_per_m2": "The energy to part the interface into two relaxed slabs, with the film still strained.", "shortest_distance_across_A": "The shortest distance between an atom of the substrate and one of the film.", "interface_dipole_eV": "How far joining raises the film's levels against the substrate's, from where a common vacuum level puts them."}, "search": ["the learned potential PET-MAD, with D3's dispersion, relaxed 32 placings of 2 pairs of endings, and has a work of separation of 1.22 J/m² for this one", "MoSe₂ ends, before relaxing and in one cell of its face, in Se, Mo at 1.7 Å", "Pd₂Si ends, before relaxing and in one cell of its face, in Pd₃Si, Pd₃Si₂ at 1.7 Å"], "other_endings": ["in the same DFT with Pd₂Si ending in Pd₃Si₂, Pd₃Si at 1.7 Å, which ranks 0.12 J/m² behind: electron barrier 0.35 eV, hole barrier 1.05 eV, dipole +0.16 eV and work of separation 0.88 J/m², with a bare work function of 4.51 eV for Pd₂Si and Pd–Se nearest across (its joined cell's furthest atom, of Si, moved 0.67 Å)"], "bonding": "shortest distance across 2.54 Å (Si–Se, the film's atom first); contacts within 1.17 times their covalent radii and 0.7 Å of both atoms' shortest: Si–Se 2.6 per nm² at 2.54 Å, Pd–Se 7.9 per nm² at 2.59 Å", "structure": {"cell_A": [[6.62, 0.0, 0.0], [-3.31, 5.733, 0.0], [0.0, 0.0, 50.4]], "symbols": "Se Mo Se Se Mo Se Se Mo Se Se Mo Se Se Mo Se Se Mo Se Se Mo Se Se Mo Se Se Mo Se Se Mo Se Se Mo Se Se Mo Se Se Mo Se Se Mo Se Se Mo Se Se Mo Se Pd Pd Pd Si Si Pd Pd Pd Si Pd Pd Pd Si Si Pd Pd Pd Si Pd Pd Pd Si Si Pd Pd Pd Si Pd Pd Pd Si Si Pd Pd Pd Si", "substrate_atoms": 48, "positions_from_the_learned_potential_A": [[1.66, 0.96, 6.71], [0.0, 1.91, 8.36], [1.66, 0.95, 10.01], [0.0, 1.91, 13.3], [1.66, 0.96, 14.96], [0.0, 1.91, 16.62], [1.66, 0.96, 19.86], [0.0, 1.91, 21.52], [1.66, 0.96, 23.18], [0.03, 1.91, 26.42], [1.68, 0.95, 28.09], [0.04, 1.93, 29.75], [0.0, 3.82, 6.71], [-1.65, 4.78, 8.36], [0.0, 3.82, 10.01], [-1.66, 4.78, 13.3], [0.0, 3.82, 14.96], [-1.66, 4.78, 16.62], [0.0, 3.82, 19.86], [-1.66, 4.78, 21.52], [0.0, 3.82, 23.18], [-1.64, 4.77, 26.42], [-0.01, 3.81, 28.08], [-1.66, 4.77, 29.75], [4.97, 0.96, 6.71], [3.31, 1.91, 8.36], [4.97, 0.95, 10.01], [3.31, 1.91, 13.3], [4.96, 0.96, 14.96], [3.31, 1.91, 16.62], [4.96, 0.96, 19.86], [3.31, 1.91, 21.52], [4.96, 0.96, 23.18], [3.33, 1.89, 26.42], [5.0, 0.97, 28.08], [3.34, 1.88, 29.75], [3.31, 3.82, 6.71], [1.66, 4.78, 8.36], [3.31, 3.82, 10.01], [1.66, 4.78, 13.3], [3.31, 3.82, 14.96], [1.66, 4.78, 16.62], [3.31, 3.82, 19.86], [1.66, 4.78, 21.52], [3.31, 3.82, 23.18], [1.68, 4.77, 26.43], [3.35, 3.79, 28.08], [1.68, 4.77, 29.64], [-0.19, 4.76, 43.69], [5.94, 0.65, 43.69], [2.63, 3.13, 43.69], [-1.62, 2.85, 43.4], [1.69, 0.94, 43.39], [-2.38, 4.76, 42.04], [0.41, 2.56, 42.04], [3.73, 1.23, 42.04], [1.69, 4.76, 42.19], [-0.07, 4.76, 40.4], [5.88, 0.55, 40.4], [2.57, 3.23, 40.4], [-1.62, 2.85, 40.34], [1.69, 0.94, 40.34], [-2.33, 4.75, 38.74], [0.38, 2.51, 38.74], [3.7, 1.28, 38.74], [1.69, 4.76, 38.74], [-0.07, 4.76, 37.07], [5.88, 0.55, 37.07], [2.57, 3.23, 37.07], [-1.62, 2.85, 37.07], [1.69, 0.94, 37.07], [-2.32, 4.77, 35.42], [0.38, 2.5, 35.42], [3.7, 1.28, 35.43], [1.69, 4.76, 35.44], [-0.09, 4.75, 33.79], [5.88, 0.57, 33.79], [2.59, 3.22, 33.8], [-1.62, 2.85, 33.63], [1.69, 0.94, 33.66], [-2.39, 4.77, 32.21], [0.44, 2.55, 32.21], [3.71, 1.23, 32.21], [1.69, 4.76, 32.14]], "relaxed_positions_A": [[1.66, 0.96, 6.71], [0.0, 1.91, 8.36], [1.66, 0.95, 10.01], [0.0, 1.91, 13.3], [1.66, 0.96, 14.96], [0.0, 1.91, 16.62], [1.66, 0.96, 19.86], [0.0, 1.91, 21.52], [1.66, 0.96, 23.18], [0.04, 1.91, 26.39], [1.68, 0.95, 28.06], [0.04, 1.93, 29.74], [0.0, 3.82, 6.71], [-1.65, 4.78, 8.36], [0.0, 3.82, 10.01], [-1.66, 4.78, 13.3], [0.0, 3.82, 14.96], [-1.66, 4.78, 16.62], [0.0, 3.82, 19.86], [-1.66, 4.78, 21.52], [0.0, 3.82, 23.18], [-1.65, 4.78, 26.39], [-0.01, 3.82, 28.04], [-1.67, 4.77, 29.74], [4.97, 0.96, 6.71], [3.31, 1.91, 8.36], [4.97, 0.95, 10.01], [3.31, 1.91, 13.3], [4.96, 0.96, 14.96], [3.31, 1.91, 16.62], [4.96, 0.96, 19.86], [3.31, 1.91, 21.52], [4.96, 0.96, 23.18], [3.34, 1.89, 26.39], [5.01, 0.97, 28.04], [3.35, 1.87, 29.74], [3.31, 3.82, 6.71], [1.66, 4.78, 8.36], [3.31, 3.82, 10.01], [1.66, 4.78, 13.3], [3.31, 3.82, 14.96], [1.66, 4.78, 16.62], [3.31, 3.82, 19.86], [1.66, 4.78, 21.52], [3.31, 3.82, 23.18], [1.68, 4.77, 26.4], [3.34, 3.78, 28.04], [1.68, 4.77, 29.64], [-0.19, 4.77, 43.73], [5.94, 0.66, 43.72], [2.62, 3.14, 43.73], [-1.62, 2.86, 43.44], [1.69, 0.95, 43.43], [-2.39, 4.76, 42.08], [0.41, 2.56, 42.08], [3.72, 1.24, 42.08], [1.69, 4.76, 42.23], [-0.07, 4.77, 40.44], [5.88, 0.56, 40.44], [2.57, 3.24, 40.44], [-1.62, 2.86, 40.38], [1.69, 0.95, 40.38], [-2.33, 4.76, 38.78], [0.38, 2.51, 38.78], [3.7, 1.29, 38.78], [1.69, 4.77, 38.78], [-0.08, 4.77, 37.11], [5.88, 0.56, 37.11], [2.57, 3.24, 37.11], [-1.62, 2.86, 37.11], [1.69, 0.94, 37.11], [-2.34, 4.77, 35.48], [0.4, 2.52, 35.48], [3.69, 1.27, 35.48], [1.69, 4.77, 35.45], [-0.11, 4.75, 33.82], [5.89, 0.6, 33.82], [2.6, 3.21, 33.82], [-1.62, 2.85, 33.67], [1.69, 0.94, 33.71], [-2.41, 4.79, 32.21], [0.45, 2.57, 32.21], [3.71, 1.2, 32.21], [1.69, 4.76, 32.18]], "largest_force_eV_per_A": 0.013}, "run_times": ["structure search with the learned potential PET-MAD and D3 (84 atoms): 91 s on 16 vCPUs (Intel Xeon).", "r²SCAN+rVV10 potentials and edges of a bulk crystal in our DFT code (6 atoms): 5 s on 16 vCPUs (AMD EPYC).", "HSE06 band edges of a bulk crystal in our DFT code (6 atoms): 9 s on 16 vCPUs (AMD EPYC).", "r²SCAN+rVV10 relaxation of a slab in our DFT code, 5 runs (36 to 84 atoms): 52 to 485 s each on 16 vCPUs (AMD EPYC).", "r²SCAN+rVV10 single point of a slab in our DFT code, 5 runs (36 to 84 atoms): 51 to 330 s each on 16 vCPUs (AMD EPYC)."]}